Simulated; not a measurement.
{"property": "local vibrational modes of a defect", "host": "zinc-blende InP", "formula": "InP", "defect": "O on a site of P paired with an interstitial H", "symbol": "O_P–H_i", "charge": "+2", "space_group_of_the_host": "F-43m", "series": ["Local modes of an interstitial H paired with another defect, in zinc-blende InP", "Local modes of O_P–H_i in zinc-blende InP, by charge", "Local modes of O_P–H_i(+2) across hosts"], "method": "Every value is calculated by DFT, and not measured, in the plane-wave PAW program VASP 6.6.1, and is in the meta-GGA r²SCAN unless it's under another method's name. The cell has 64 sites, on the lattice of r²SCAN in our DFT code, with a shifted 2×2×2 k-mesh, a cutoff of 500 eV and the PAW files H_GW, In_d, O_GW_new and P_GW. Its charge has a uniform background, and its forces no correction for that. Each run began with a rough one in PBEsol, from neutral atoms, whose mismatch in charge can set off a BRMIX warning there. The form and spin that it starts from were the lowest at this charge in HSE06, in a search of many sites, shapes and spins in our DFT code, on an earlier build, in which this charge is stable for some Fermi levels. That leaves out states whose carrier spreads into the host's bands. Such a search misses a lower form in about 4% of cases. r²SCAN relaxed that start, and moved each light atom (H#2 and O#1) by ±0.02 Å along three axes. The other force constants began as the perfect supercell's in r²SCAN, with guessed springs for new bonds. Those that a local mode needs were then calculated, by further moves along it, until at least 95% of it lay along calculated moves. That analysis is by our own code. To compare methods, r²SCAN, the screened hybrid HSE06 and the GGAs PBEsol and RPBE were each set to relax the defect in a cell of 64 sites with one k-point, and to move it there along the highest of those modes, up to three (only the highest of a degenerate set), allowing for a small change in their shape. All keep that one lattice. Each method's own would change its values. A stretch's anharmonic levels solve Schrödinger's equation on r²SCAN's curve along that mode alone. That leaves out its coupling to bends, rotation and the neighbours' own motion, which matters most for H between two atoms or in a strong hydrogen bond. There is no dispersion term, spin–orbit coupling, temperature or zero-point expansion of the lattice.", "lab_check": "For modes of H, r²SCAN passed a check against 43 measured lines, mostly stretches, in Si, Ge, III–V and II–VI compounds and oxides. Taking the anharmonic fundamental where one is given, it was 3.3% off on average and 12% at worst, and its changes between defects in one host were 15% off, with the right sign in all 61 that were over 3%. Ten of those stretches have only a harmonic value, which was 5% too high on average. With the same anharmonic shifts, HSE06 was about 4% off (mostly too high), PBEsol 6% (mostly too low) and RPBE 3%. For modes of heavier atoms, r²SCAN passed a check against 45 measured lines in semiconductors, with none in an oxide. It found no mode for one. Its harmonic values of the rest were 2.0% off on average and 9% at worst, and its changes between defects in one host were 8% off, with the right sign in 269 of the 270 that were over 3%. HSE06 was about 2% off, and PBEsol and RPBE 3 to 4% too low. Over both H and heavier atoms, 45 isotope shifts were 4.6% off. Most of the measured lines were read in abstracts, reviews and tables, and no mode in a gap of the host's bands was among them.", "known_error": "No larger cell was tried in this host. In silicon, a cell of this size with this k-mesh mostly gave wavenumbers up to 3% lower than one of 216 sites, and another structure for H beside Pt or Ag. Harder PAW files at 950 eV changed 115 defects' modes by 0.5% on average and 7% at most. Moving every atom changed three defects' by at most 0.2%. A mode near a band's edge can count as local in one cell and not in another, and one can be missed if it's weakly localised, above all in a gap, or if it lies mostly on a displaced neighbour. Under 1,000 cm⁻¹ HSE06's values, which come from its forces, are now and then rough. ", "definitions": "A local mode here lies outside the perfect crystal's phonon bands (over 1% above their top, or in a gap and 2.5% clear of them), and has at least 30% of its kinetic energy on the light atoms and their neighbours. The defect's other atoms may have modes of their own, which are given apart, and only where they were calculated and lie over 2% above the bands. The point group is that of the atoms within about 3 Å of the defect, to 0.05 Å. Modes that it makes degenerate are given as one, at their mean, since the cell's shape and its k-points can split them, and can lower the point group too. Wavenumbers are harmonic unless they're called anharmonic, and are for each element's commonest isotope. Whether a mode shows in infrared absorption or Raman scattering isn't calculated. A light atom's force constants and own wavenumbers are with every other atom held, along its three principal axes, and aren't lines of a spectrum. Its quartiles are those of the wavenumbers among which its kinetic energy along that axis is shared once all atoms move. Inside the host's bands these are rough, since they rest mostly on the perfect crystal's force constants, and are no sharp lines. A small v is a vacancy.", "notes": ["In the search r²SCAN preferred a somewhat different structure, so in r²SCAN this one may be metastable.", "In the run with a net spin of 2 μB the energy stopped changing before the density was self-consistent, so that energy is rough.", "RPBE has no values, as by our test it relaxed to another structure, or put the unpaired electrons elsewhere."], "structure_in_r²SCAN": {"shape": "One O lies 0.79 Å from a 4-fold site of P, with 1 H at 0.97 Å and 2 In at 2.29 to 2.30 Å. One H lies between the sites, with 1 O at 0.97 Å, 3 In at 2.56 to 2.82 Å and 3 P at 2.94 to 3.05 Å. Those two atoms are 0.97 Å apart.", "point_group": "Cs", "atoms_Å": {"O#1": "0.000 0.000 0.000", "H#2": "-0.671 -0.218 0.670", "In#3": "1.743 -0.910 1.183", "In#4": "-1.183 -0.910 -1.743"}, "largest_force_left_eV/Å": 0.01}, "electrons_in_r²SCAN": {"net_spin_μB": 0, "least_gap_within_one_spin_at_the_k_point_eV": 1.65, "energies_of_other_net_spins_above_it_unrelaxed_with_64_sites_and_one_k_point_eV": {"2 μB": 1.62}}, "top_of_the_host's_phonon_bands_in_r²SCAN": "341 cm⁻¹, from the force constants of a perfect cell of 216 sites. Those lack the long-range field of the longest longitudinal optical waves, which may lie higher, or in a gap. Without that field a gap among the optical bands can also close, and a mode in it then isn't listed.", "local_modes": [{"r²SCAN_wavenumber_cm⁻¹": 3615, "degeneracy": 1, "lies": "959% above the host's phonon bands", "motion": "It mainly stretches O#1–H#2.", "shares_of_its_kinetic_energy": {"H#2": 0.94, "O#1": 0.06}, "moves_for_a_longest_of_1": {"O#1": "0.04 0.01 -0.04", "H#2": "-0.69 -0.22 0.69"}, "changes_of_bonds_with_those_moves": {"O#1–H#2": 1.06}, "direction_of_H#2's_move": "13° from a ⟨110⟩ direction", "isotopes_in_r²SCAN": [{"change": "D in place of H at H#2", "wavenumber_cm⁻¹": 2631, "shift_cm⁻¹": -984.1, "ratio_of_H's_to_D's": 1.374}, {"change": "¹⁸O in place of ¹⁶O at O#1", "wavenumber_cm⁻¹": 3603, "shift_cm⁻¹": -11.8}], "anharmonic_in_r²SCAN": {"fundamental_cm⁻¹": 3442, "change_from_the_harmonic_%": -4.8, "first_overtone_cm⁻¹": 6702, "fundamental_with_D_cm⁻¹": 2541, "ratio_of_H's_to_D's": 1.355, "change_in_O#1–H#2_in_Å_and_energy_in_eV": ["-0.252 2.901", "-0.126 0.498", "0.000 0.000", "0.126 0.273", "0.252 0.837", "0.379 1.457", "0.505 2.023"]}, "by_method_with_64_sites_and_one_k_point_cm⁻¹": {"r²SCAN": 3624, "HSE06": 3705, "PBEsol": 3474}, "methods'_range_as_%_of_their_mean": 6.4}, {"r²SCAN_wavenumber_cm⁻¹": 921, "degeneracy": 1, "lies": "170% above the host's phonon bands", "motion": "H#2 moves across its bond to O#1: a bend, or wag.", "shares_of_its_kinetic_energy": {"H#2": 0.97, "O#1": 0.03}, "moves_for_a_longest_of_1": {"H#2": "0.71 0.01 0.71"}, "direction_of_H#2's_move": "0° from a ⟨110⟩ direction", "isotopes_in_r²SCAN": [{"change": "D in place of H at H#2", "wavenumber_cm⁻¹": 664, "shift_cm⁻¹": -257.4, "ratio_of_H's_to_D's": 1.388}, {"change": "¹⁸O in place of ¹⁶O at O#1", "wavenumber_cm⁻¹": 920, "shift_cm⁻¹": -1.6}], "by_method_with_64_sites_and_one_k_point_cm⁻¹": {"r²SCAN": 931, "HSE06": 970, "PBEsol": 911}, "methods'_range_as_%_of_their_mean": 6.3}, {"r²SCAN_wavenumber_cm⁻¹": 617, "degeneracy": 1, "lies": "81% above the host's phonon bands", "motion": "H#2 moves across its bond to O#1: a bend, or wag.", "shares_of_its_kinetic_energy": {"H#2": 0.94, "O#1": 0.05}, "moves_for_a_longest_of_1": {"O#1": "0.02 0.04 -0.03", "H#2": "0.19 -0.96 -0.18"}, "direction_of_H#2's_move": "15° from a ⟨100⟩ direction", "isotopes_in_r²SCAN": [{"change": "D in place of H at H#2", "wavenumber_cm⁻¹": 450, "shift_cm⁻¹": -166.5, "ratio_of_H's_to_D's": 1.37}, {"change": "¹⁸O in place of ¹⁶O at O#1", "wavenumber_cm⁻¹": 615, "shift_cm⁻¹": -1.6}], "by_method_with_64_sites_and_one_k_point_cm⁻¹": {"r²SCAN": 614, "HSE06": 586, "PBEsol": 584}, "methods'_range_as_%_of_their_mean": 5.0}, {"r²SCAN_wavenumber_cm⁻¹": 216, "degeneracy": 1, "lies": "in the gap between the host's phonon bands, from 179 to 295 cm⁻¹", "shares_of_its_kinetic_energy": {"O#1": 0.72, "In#3": 0.09, "In#4": 0.09}, "moves_for_a_longest_of_1": {"O#1": "-0.24 0.94 0.23", "H#2": "-0.14 0.36 0.14", "In#3": "0.09 -0.09 0.04", "In#4": "-0.03 -0.09 -0.09"}, "changes_of_bonds_with_those_moves": {"O#1–In#3": 0.55, "O#1–In#4": 0.55}, "direction_of_O#1's_move": "19° from a ⟨100⟩ direction", "isotopes_in_r²SCAN": [{"change": "¹⁸O in place of ¹⁶O at O#1", "wavenumber_cm⁻¹": 207, "shift_cm⁻¹": -8.7}]}, {"r²SCAN_wavenumber_cm⁻¹": 185, "degeneracy": 1, "lies": "in the gap between the host's phonon bands, from 179 to 295 cm⁻¹", "shares_of_its_kinetic_energy": {"O#1": 0.59, "H#2": 0.07, "In#3": 0.05, "In#4": 0.05}, "moves_for_a_longest_of_1": {"O#1": "0.46 0.38 -0.46", "H#2": "0.38 0.84 -0.38", "In#3": "-0.07 -0.01 0.04", "In#4": "-0.04 -0.01 0.07"}, "direction_of_O#1's_move": "5° from a ⟨111⟩ direction", "isotopes_in_r²SCAN": [{"change": "D in place of H at H#2", "no_value": "It then mixes with other modes, or no longer counts as local."}, {"change": "¹⁸O in place of ¹⁶O at O#1", "no_value": "It then mixes with other modes, or no longer counts as local."}]}], "light_atoms_in_r²SCAN": [{"atom": "H#2", "neighbours_Å": {"O#1": 0.973}, "principal_axes": [{"axis": "-0.69 -0.22 0.69", "force_constant_eV/Å²": 45.6, "own_wavenumber_cm⁻¹": 3508, "quartiles_cm⁻¹": [3620, 3620, 3620]}, {"axis": "-0.71 -0.01 -0.71", "force_constant_eV/Å²": 3.05, "own_wavenumber_cm⁻¹": 907, "quartiles_cm⁻¹": [920, 920, 920]}, {"axis": "-0.16 0.98 0.15", "force_constant_eV/Å²": 1.33, "own_wavenumber_cm⁻¹": 599, "quartiles_cm⁻¹": [620, 620, 620]}], "harmonic_zero_point_energy_saved_by_D_meV": 88}, {"atom": "O#1", "neighbours_Å": {"H#2": 0.973, "In#3": 2.295, "In#4": 2.295}, "principal_axes": [{"axis": "-0.69 -0.23 0.69", "force_constant_eV/Å²": 47.2, "own_wavenumber_cm⁻¹": 896, "quartiles_cm⁻¹": [160, 190, 190]}, {"axis": "-0.71 0.00 -0.71", "force_constant_eV/Å²": 6.8, "own_wavenumber_cm⁻¹": 340, "quartiles_cm⁻¹": [280, 320, 330]}, {"axis": "-0.16 0.97 0.16", "force_constant_eV/Å²": 2.74, "own_wavenumber_cm⁻¹": 216, "quartiles_cm⁻¹": [220, 220, 220]}]}], "bonds_by_method_with_64_sites_and_one_k_point_Å": {"O#1–H#2": {"r²SCAN": 0.973, "HSE06": 0.968, "PBEsol": 0.987}}, "host_crystal": {"primitive_cell_Å": ["2.9534 -2.9534 0.0000", "-2.9534 0.0000 -2.9533", "2.9534 2.9534 0.0000"], "supercell_matrices": {"64 sites": [[-2, -4, -2], [-2, 0, 2], [-2, 0, -2]]}}, "run_times": ["r²SCAN relaxation, force constants and local modes, in VASP, in the small cell, on a 2×2×2 k-mesh (65 atoms): 9,549 s on 32 vCPUs (AMD EPYC).", "r²SCAN relaxation and displacements, in VASP, in the small cell (65 atoms): 1,312 s on 16 vCPUs (AMD EPYC).", "HSE06 relaxation and displacements, in VASP, in the small cell (65 atoms): 6,666 s on 32 vCPUs (Intel Xeon).", "PBEsol relaxation and displacements, in VASP, in the small cell (65 atoms): 607 s on 16 vCPUs (AMD EPYC).", "RPBE relaxation and displacements, in VASP, in the small cell (65 atoms): 1,631 s on 16 vCPUs (Intel Xeon).", "r²SCAN single point at another spin, in VASP, in the small cell (65 atoms): 214 s on 16 vCPUs (AMD EPYC)."]}